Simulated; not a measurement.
{"formula": "Ag3In2(AsO4)3", "space_group": "C2/c", "property": "band gap", "method": {"name": "HSE06, without phonons or spin–orbit coupling, but for the values that name the coupling", "program": "dft", "known_error": "In our tests on 80 compounds of Cu or Ag, HSE06 missed the measured gap by 0.35 eV on average, and was usually too narrow."}, "notes": ["Coordinates of k are in the reciprocal axes of the conventional cell."], "values": {"band_gap_eV": 1.89, "gap_type": "indirect", "valence_top_at": "zone-boundary point k = (0.5, 0.5, 0)", "conduction_bottom_at": "Γ", "least_direct_gap_eV": 1.93, "least_direct_gap_at": "Γ", "band_gap_with_spin_orbit_eV": 1.85}, "structure": {"cell": {"a": 12.744, "b": 13.295, "c": 6.879, "beta": 113.31}, "sites": [["Ag", "4a", 0, 0, 0], ["Ag", "4e", 0, 0.2197, 0.25], ["Ag", "4e", 0, 0.481, 0.25], ["In", "8f", 0.2219, 0.3437, 0.1425], ["As", "4e", 0, 0.7748, 0.25], ["As", "8f", 0.2398, 0.397, 0.6342], ["O", "8f", 0.0483, 0.2997, 0.9674], ["O", "8f", 0.0986, 0.1457, 0.727], ["O", "8f", 0.1262, 0.0743, 0.3237], ["O", "8f", 0.1605, 0.4969, 0.1187], ["O", "8f", 0.1712, 0.335, 0.4029], ["O", "8f", 0.2343, 0.3224, 0.833]], "relaxed_in": "r²SCAN", "starting_structure": "a guess, made by putting other elements into another crystal's structure, and relaxing or resizing it with learned potentials"}, "ground_state": {"method": "r²SCAN", "program": "dft", "energy_above_hull_meV_per_atom": 0, "band_gap_eV": 0.67, "magnetic_order": "none"}, "notes_on_the_results": {"notes": ["The gap with spin–orbit coupling is HSE06's, less the 0.04 eV that the coupling takes from the gap in r²SCAN on this structure."]}, "run_times": {"this_property": ["HSE06 single point with band energies (40 atoms, 36 k-points, bands at 5 k-points): 88 s on 32 vCPUs (Intel Xeon).", "r²SCAN+SOC single point with band energies (40 atoms, 36 k-points, with a search for the band edges over many further k-points): 80 s on 16 vCPUs (Intel Xeon).", "Together these used 68 vCPU-minutes.", "Of these, the runs added for a study of the band edges with spin–orbit coupling (methods run: r²SCAN+SOC) used 21 vCPU-minutes.", "A calculation may also rest on runs that weren't added for it."]}}